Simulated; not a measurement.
{"material": "Fd-3m Gd₂Ti₂O₇(110) on F-43m GaAs(110)", "family": "junctions of semiconductors and insulators", "design": {"substrate": "GaAs", "film": "Gd2Ti2O7", "fit": 1}, "method": "One abrupt interface between two stoichiometric slabs in vacuum, at 0 K, with the film strained to the substrate. Indices are on the axes of each space group's standard setting. Each crystal was relaxed beforehand in r²SCAN+rVV10 in VASP. The learned potential PET-MAD ranked its faces and endings, and with D3 chose the arrangement, and but for magnetic metals and some other magnets set the film's thinning and inner displacements and each slab's far face, which DFT holds as they are. r²SCAN+rVV10 in our DFT code (PAW, 480 eV, dipole correction) relaxed up to 6 Å on each side of the interface, and the same atoms of each slab alone, for up to three pairs of endings. The values are those of the pair with the highest work of separation less the cost of its two cuts, which is the potential's less what the bare slabs gain in DFT. Band edges are those of the unstrained bulk crystals in HSE06, plus any spin–orbit shift from r²SCAN in VASP, lined up by the atoms' potentials in each slab's middle, and followed to the interface along any field there.", "check_against_measurements": {"summary": "The valence offsets were compared with published measurements on 103 pairs, whatever face was measured, and the conduction offsets on 40, many of them derived from measured gaps. They were 0.91 and 0.93 eV off (root mean square). Half of the valence offsets were within 0.38 eV, but 19 missed by over 1 eV, and the worst by 3.9 eV. Sorted afterwards, those with a face that is said to be made neutral by a partly filled plane, or with a warning of a field, did no better than predicting no change, and those with a gap of over 6 eV were about 1.2 eV off. The work and the dipole are unchecked. About a fifth of the library was added after this comparison: most of its magnets, ordered alloys and semimetals, every crystal of over 24 atoms, and those with Pr, Nd or a noble gas.", "properties": {"valence offset": {"bar": "missed, with a mean error in a change of 0.92 eV, against a bar of 0.35 and 1.76 for predicting no change", "least_change_taken_as_resolved": "0.95 eV"}, "conduction offset": {"bar": "missed, with a mean error in a change of 0.70 eV, against a bar of 0.35 and 1.42 for predicting no change", "least_change_taken_as_resolved": "0.95 eV"}}}, "known_limit": "Where our DFT code holds a lanthanide's 4f shell in the core, it uses pslibrary's PAW files with an added f projector. That projector was set by agreement with VASP, so a repeat in VASP isn't wholly independent. Our DFT code often warns that a k-mesh, which is shifted off Γ, lacks the crystal's symmetry. For 107 bulk crystals with that warning, the HSE06 gaps were within 0.1 eV of VASP's. Its effect on the slabs is untested.", "warnings": ["The 4f electrons of Gd are held in the core, as for a trivalent atom, by pslibrary's PAW files with an added f projector that was set by agreement with VASP.", "Nothing tests how far the two crystals would react in time, or whether this interface could be grown. Other faces, endings or oxygen contents can give very different values."], "caution": "Some of these results are doubtful; see the notes after them.", "substrate": {"formula": "GaAs", "space_group": "F-43m", "lattice_lengths_A": [5.65, 5.65, 5.65], "face": "(110)", "cells_in_the_ending": 1, "outer_planes_before_relaxing": "GaAs, GaAs at 2.0 Å", "on_the_relaxed_bare_face": "each element's outermost atom lies at a depth of 0.0 Å for As and 0.7 Å for Ga", "hse06_gap_eV": 1.31, "r2scan_rvv10_gap_without_spin_orbit_coupling_eV": 1.02, "spin_orbit_coupling_included": true, "bare_ionisation_energy_eV": 5.17, "bare_electron_affinity_eV": 3.86}, "film": {"formula": "Gd2Ti2O7", "space_group": "Fd-3m", "lattice_lengths_A": [10.132, 10.132, 10.132], "face": "(110)", "cells_in_the_ending": 1, "outer_planes_before_relaxing": "O₂, GdTi at 0.3 Å, O₂ at 0.7 Å, Gd₂Ti₂O₆ at 2.1 Å (the cut goes through a plane of O₄, and leaves it partly filled, with O₂)", "on_the_relaxed_bare_face": "each element's outermost atom lies at a depth of 0.0 Å for O, 0.3 Å for Gd and 0.4 Å for Ti", "note": "The lattice lengths are the unstrained crystal's, and the bare levels the strained film's.", "hse06_gap_eV": 4.49, "r2scan_rvv10_gap_without_spin_orbit_coupling_eV": 3.29, "spin_orbit_coupling_included": true, "bare_ionisation_energy_eV": 6.81, "bare_electron_affinity_eV": 2.32}, "fit": "1 cell of Gd₂Ti₂O₇(110) on 3 of GaAs(110), with [1-10] along [1-1-2], in 67.7 Å² and 204 atoms; the film is strained by −3.4% and −3.4% in the plane and +2.9% along its normal", "values": {"valence_offset_eV": -3.26, "conduction_offset_eV": -0.08, "work_of_separation_J_per_m2": 0.52, "shortest_distance_across_A": 1.94, "interface_dipole_eV": -1.62, "alignment": "between types I and II, as the two conduction edges are nearly level"}, "standard_errors": {}, "definitions": {"valence_offset_eV": "The film's valence edge less the substrate's.", "conduction_offset_eV": "The film's conduction edge less the substrate's.", "work_of_separation_J_per_m2": "The energy to part the interface into two relaxed slabs, with the film still strained.", "shortest_distance_across_A": "The shortest distance between an atom of the substrate and one of the film.", "interface_dipole_eV": "How far joining raises the film's levels against the substrate's, from where a common vacuum level puts them."}, "search": ["the learned potential PET-MAD, with D3's dispersion, relaxed 32 placings, and has a work of separation of 0.55 J/m² for this one", "GaAs ends, before relaxing and in one cell of its face, in GaAs, GaAs at 2.0 Å", "Gd₂Ti₂O₇ ends, before relaxing and in one cell of its face, in O₂, GdTi at 0.3 Å, O₂ at 0.7 Å, Gd₂Ti₂O₆ at 2.1 Å (the cut goes through a plane of O₄, and leaves it partly filled, with O₂)", "the potential has no spin, and was given Y in place of Gd"], "other_endings": [], "bonding": "shortest distance across 1.94 Å (O–Ga, the film's atom first); contacts within 1.17 times their covalent radii and 0.7 Å of both atoms' shortest: O–Ga 3.0 per nm² at 1.94–2.00 Å, Gd–As 3.0 per nm² at 3.02–3.24 Å, Ti–As 1.5 per nm² at 3.22 Å", "structure": {"cell_A": [[3.995, 5.65, 0.0], [-7.99, 5.65, 0.0], [0.0, 0.0, 60.48]], "symbols": "Ga As Ga As Ga As Ga As Ga As Ga As Ga As Ga As Ga As Ga As Ga As Ga As Ga As Ga As Ga As Ga As Ga As Ga As Ga As Ga As Ga As Ga As Ga As Ga As Ga As Ga As Ga As Ga As Ga As Ga As Ga As Ga As Ga As Ga As Ga As Ga As O O Gd Ti O O Gd Gd Ti Ti O O O O O O O O O O Gd Gd Ti Ti O O O O Gd Gd Ti Ti O O O O O O O O O O Gd Gd Ti Ti O O O O Gd Gd Ti Ti O O O O O O O O O O Gd Gd Ti Ti O O O O Gd Gd Ti Ti O O O O O O O O O O Gd Gd Ti Ti O O O O Gd Gd Ti Ti O O O O O O O O O O Gd Gd Ti Ti O O O O Gd Gd Ti Ti O O O O O O O O Gd Ti O O", "substrate_atoms": 72, "positions_from_the_learned_potential_A": [[-2.0, 8.07, 7.66], [-4.0, 6.88, 7.0], [-4.0, 5.66, 9.15], [-6.0, 4.25, 9.25], [-2.0, 8.46, 11.25], [-4.0, 7.04, 11.21], [-3.99, 5.65, 13.23], [-5.99, 4.24, 13.23], [-2.0, 8.47, 15.23], [-3.99, 7.06, 15.23], [-3.99, 5.65, 17.22], [-5.99, 4.24, 17.22], [-2.0, 8.47, 19.22], [-3.99, 7.06, 19.22], [-3.99, 5.65, 21.22], [-5.99, 4.24, 21.22], [-2.0, 8.47, 23.22], [-3.99, 7.06, 23.22], [-3.99, 5.67, 25.22], [-5.96, 4.22, 25.21], [-1.94, 8.49, 27.26], [-3.98, 7.16, 27.16], [-3.98, 5.54, 28.94], [-5.97, 4.24, 29.23], [-6.0, 8.07, 7.66], [-0.01, 1.23, 7.0], [-0.0, 0.01, 9.15], [1.99, 4.25, 9.25], [-5.99, 8.46, 11.25], [-0.0, 1.39, 11.21], [-7.99, 5.65, 13.23], [2.0, 4.24, 13.23], [2.0, 2.82, 15.23], [0.0, 1.41, 15.23], [0.0, 0.0, 17.22], [2.0, 4.24, 17.22], [2.0, 2.82, 19.22], [0.0, 1.41, 19.22], [-7.99, 5.65, 21.22], [2.0, 4.24, 21.22], [2.0, 2.82, 23.22], [0.0, 1.41, 23.22], [-3.97, 11.28, 25.2], [1.99, 4.24, 25.22], [2.0, 2.89, 27.3], [-0.01, 1.45, 27.15], [-4.06, 10.96, 28.76], [2.08, 3.98, 29.5], [-2.0, 2.42, 7.66], [-0.01, 6.88, 7.0], [-0.0, 5.66, 9.15], [-2.0, 4.25, 9.25], [-2.0, 2.81, 11.25], [-0.0, 7.04, 11.21], [0.0, 5.65, 13.23], [-2.0, 4.24, 13.23], [-2.0, 2.82, 15.23], [0.0, 7.06, 15.23], [0.0, 5.65, 17.22], [-2.0, 4.24, 17.22], [-2.0, 2.82, 19.22], [0.0, 7.06, 19.22], [0.0, 5.65, 21.22], [-2.0, 4.24, 21.22], [-2.0, 2.82, 23.22], [0.0, 7.06, 23.22], [-0.01, 5.67, 25.28], [-2.01, 4.24, 25.16], [-2.05, 2.8, 27.11], [-0.0, 6.98, 27.35], [0.07, 5.35, 29.38], [-2.05, 4.02, 29.13], [2.09, 5.43, 53.48], [-0.12, 2.32, 53.48], [-5.8, 8.68, 53.18], [-0.2, 0.48, 53.1], [-6.19, 6.38, 52.92], [-3.77, 9.8, 52.91], [-0.96, 3.14, 51.49], [1.03, 5.96, 51.49], [-5.13, 5.98, 51.42], [-3.04, 8.94, 51.42], [1.23, 3.7, 51.43], [-2.95, 2.42, 51.5], [-5.35, 4.12, 51.55], [-4.11, 7.48, 51.94], [-0.64, 0.78, 51.38], [-1.2, 5.42, 51.54], [-6.13, 6.56, 50.0], [-3.81, 5.5, 50.0], [-2.15, 7.85, 50.0], [-3.92, 9.69, 50.0], [-4.01, 3.17, 49.81], [1.85, 3.26, 49.42], [-0.03, 0.36, 49.49], [-1.94, 5.94, 49.93], [2.18, 5.55, 49.25], [-0.17, 6.4, 49.31], [-1.79, 4.12, 49.31], [-0.2, 2.19, 49.25], [-2.94, 8.71, 47.82], [-4.88, 5.96, 47.82], [0.91, 6.04, 47.79], [-1.08, 3.22, 47.79], [-4.93, 3.82, 47.84], [-5.02, 8.12, 47.76], [0.62, 4.13, 47.77], [-2.66, 2.22, 47.8], [-2.64, 6.43, 47.78], [-7.31, 5.5, 47.83], [-0.2, 6.46, 46.31], [2.14, 5.55, 46.31], [-0.22, 2.22, 46.31], [-1.84, 4.13, 46.31], [1.97, 3.18, 45.97], [-4.02, 3.18, 45.97], [-2.03, 6.0, 45.97], [-0.03, 0.35, 45.97], [-3.85, 5.55, 45.63], [-6.19, 6.45, 45.63], [-3.83, 9.78, 45.63], [-2.21, 7.88, 45.63], [-1.03, 3.17, 44.13], [0.97, 6.0, 44.13], [-5.02, 6.0, 44.13], [-3.02, 8.83, 44.13], [1.01, 3.85, 44.13], [-3.07, 2.5, 44.13], [-5.37, 4.13, 44.13], [-4.68, 7.88, 44.13], [-0.67, 0.81, 44.13], [-1.39, 5.54, 44.13], [-6.19, 6.46, 42.62], [-3.85, 5.55, 42.63], [-2.21, 7.87, 42.63], [-3.83, 9.78, 42.62], [-4.02, 3.18, 42.28], [1.97, 3.18, 42.28], [-0.03, 0.35, 42.28], [-2.02, 6.0, 42.29], [2.14, 5.55, 41.94], [-0.19, 6.45, 41.95], [-1.84, 4.13, 41.94], [-0.22, 2.23, 41.95], [-3.02, 8.82, 40.44], [-5.02, 6.0, 40.44], [0.97, 6.0, 40.44], [-1.03, 3.18, 40.44], [-4.98, 3.85, 40.44], [-5.06, 8.15, 40.44], [0.62, 4.13, 40.44], [-2.68, 2.23, 40.44], [-2.66, 6.46, 40.44], [-7.38, 5.54, 40.44], [-0.2, 6.46, 38.94], [2.14, 5.55, 38.94], [-0.22, 2.22, 38.94], [-1.84, 4.13, 38.94], [1.97, 3.18, 38.6], [-4.02, 3.18, 38.6], [-2.03, 6.0, 38.6], [-0.03, 0.35, 38.6], [-3.85, 5.55, 38.26], [-6.19, 6.45, 38.26], [-3.83, 9.78, 38.26], [-2.21, 7.88, 38.26], [-0.98, 3.09, 36.75], [1.1, 5.96, 36.94], [-5.08, 6.04, 36.8], [-3.08, 8.84, 36.81], [1.04, 3.82, 36.75], [-3.08, 2.46, 36.75], [-5.42, 4.15, 36.78], [-4.71, 7.89, 36.74], [-0.63, 0.78, 36.78], [-1.21, 5.58, 36.68], [-6.11, 6.37, 35.15], [-3.69, 5.56, 35.58], [-2.17, 7.87, 35.29], [-3.84, 9.8, 35.28], [-4.15, 3.37, 35.08], [1.97, 3.15, 34.81], [0.07, 0.31, 34.71], [-2.04, 6.01, 35.03], [2.06, 5.54, 34.57], [-0.32, 6.64, 34.07], [-1.92, 4.01, 34.64], [-0.17, 2.21, 34.61], [-2.98, 8.81, 33.24], [-5.21, 6.11, 32.73], [0.97, 5.89, 33.11], [-1.08, 3.25, 33.18], [-4.76, 3.96, 33.08], [-5.0, 8.19, 33.05], [0.58, 4.07, 32.93], [-2.1, 1.77, 32.48], [-2.92, 6.39, 33.24], [-7.36, 5.47, 33.01], [-0.15, 6.23, 31.1], [-1.98, 4.29, 31.98], [-3.81, 2.92, 31.33], [-2.19, 6.18, 31.57], [-3.9, 6.0, 30.82], [-1.99, 7.98, 31.43]], "relaxed_positions_A": [[-2.0, 8.07, 7.66], [-4.0, 6.88, 7.0], [-4.0, 5.66, 9.15], [-6.0, 4.25, 9.25], [-2.0, 8.46, 11.25], [-4.0, 7.04, 11.21], [-3.99, 5.65, 13.23], [-5.99, 4.24, 13.23], [-2.0, 8.47, 15.23], [-3.99, 7.06, 15.23], [-3.99, 5.65, 17.22], [-5.99, 4.24, 17.22], [-2.0, 8.47, 19.22], [-3.99, 7.06, 19.22], [-3.99, 5.65, 21.22], [-5.99, 4.24, 21.22], [-2.0, 8.47, 23.22], [-3.99, 7.06, 23.22], [-3.99, 5.67, 25.2], [-5.95, 4.22, 25.22], [-1.92, 8.49, 27.25], [-3.95, 7.17, 27.13], [-3.95, 5.52, 28.86], [-5.96, 4.26, 29.25], [-6.0, 8.07, 7.66], [-0.01, 1.23, 7.0], [-0.0, 0.01, 9.15], [1.99, 4.25, 9.25], [-5.99, 8.46, 11.25], [-0.0, 1.39, 11.21], [-7.99, 5.65, 13.23], [2.0, 4.24, 13.23], [2.0, 2.82, 15.23], [0.0, 1.41, 15.23], [0.0, 0.0, 17.22], [2.0, 4.24, 17.22], [2.0, 2.82, 19.22], [0.0, 1.41, 19.22], [-7.99, 5.65, 21.22], [2.0, 4.24, 21.22], [2.0, 2.82, 23.22], [0.0, 1.41, 23.22], [-3.96, 11.27, 25.19], [2.0, 4.24, 25.24], [2.02, 2.89, 27.3], [0.02, 1.44, 27.15], [-4.06, 10.96, 28.77], [2.09, 3.97, 29.53], [-2.0, 2.42, 7.66], [-0.01, 6.88, 7.0], [-0.0, 5.66, 9.15], [-2.0, 4.25, 9.25], [-2.0, 2.81, 11.25], [-0.0, 7.04, 11.21], [0.0, 5.65, 13.23], [-2.0, 4.24, 13.23], [-2.0, 2.82, 15.23], [0.0, 7.06, 15.23], [0.0, 5.65, 17.22], [-2.0, 4.24, 17.22], [-2.0, 2.82, 19.22], [0.0, 7.06, 19.22], [0.0, 5.65, 21.22], [-2.0, 4.24, 21.22], [-2.0, 2.82, 23.22], [0.0, 7.06, 23.22], [0.0, 5.67, 25.26], [-2.0, 4.25, 25.17], [-2.02, 2.78, 27.09], [0.02, 6.98, 27.37], [0.09, 5.35, 29.37], [-2.01, 4.03, 29.11], [2.04, 5.45, 53.53], [-0.17, 2.33, 53.53], [-5.85, 8.69, 53.22], [-0.25, 0.49, 53.15], [-6.24, 6.39, 52.96], [-3.81, 9.82, 52.96], [-1.01, 3.15, 51.54], [0.98, 5.97, 51.54], [-5.18, 5.99, 51.47], [-3.08, 8.96, 51.47], [1.18, 3.71, 51.47], [-3.0, 2.43, 51.54], [-5.39, 4.13, 51.6], [-4.16, 7.49, 51.98], [-0.68, 0.8, 51.42], [-1.25, 5.44, 51.59], [-6.18, 6.57, 50.05], [-3.86, 5.52, 50.04], [-2.19, 7.87, 50.05], [-3.96, 9.7, 50.04], [-4.05, 3.18, 49.85], [1.81, 3.27, 49.47], [-0.08, 0.37, 49.53], [-1.99, 5.96, 49.97], [2.13, 5.57, 49.29], [-0.22, 6.42, 49.35], [-1.84, 4.14, 49.35], [-0.25, 2.2, 49.29], [-2.99, 8.72, 47.86], [-4.93, 5.98, 47.86], [0.86, 6.06, 47.83], [-1.13, 3.23, 47.83], [-4.98, 3.83, 47.89], [-5.07, 8.13, 47.81], [0.58, 4.14, 47.81], [-2.71, 2.23, 47.84], [-2.68, 6.45, 47.82], [-7.36, 5.52, 47.88], [-0.24, 6.47, 46.35], [2.09, 5.56, 46.36], [-0.26, 2.24, 46.36], [-1.88, 4.14, 46.35], [1.92, 3.19, 46.02], [-4.07, 3.19, 46.01], [-2.07, 6.02, 46.01], [-0.07, 0.36, 46.02], [-3.9, 5.56, 45.67], [-6.24, 6.47, 45.68], [-3.88, 9.79, 45.67], [-2.26, 7.89, 45.68], [-1.07, 3.19, 44.17], [0.92, 6.02, 44.17], [-5.07, 6.02, 44.17], [-3.07, 8.84, 44.17], [0.96, 3.87, 44.17], [-3.11, 2.51, 44.17], [-5.42, 4.14, 44.17], [-4.72, 7.89, 44.17], [-0.71, 0.83, 44.17], [-1.43, 5.55, 44.17], [-6.24, 6.47, 42.67], [-3.9, 5.56, 42.67], [-2.26, 7.89, 42.67], [-3.88, 9.79, 42.67], [-4.07, 3.19, 42.33], [1.92, 3.19, 42.33], [-0.08, 0.37, 42.33], [-2.07, 6.01, 42.33], [2.09, 5.56, 41.99], [-0.24, 6.47, 41.99], [-1.88, 4.14, 41.99], [-0.26, 2.24, 41.99], [-3.07, 8.84, 40.49], [-5.07, 6.02, 40.49], [0.92, 6.02, 40.49], [-1.08, 3.19, 40.49], [-5.03, 3.87, 40.49], [-5.11, 8.16, 40.49], [0.57, 4.14, 40.49], [-2.73, 2.24, 40.49], [-2.71, 6.48, 40.49], [-7.43, 5.55, 40.49], [-0.24, 6.47, 38.98], [2.09, 5.56, 38.99], [-0.26, 2.24, 38.99], [-1.88, 4.14, 38.98], [1.92, 3.19, 38.64], [-4.07, 3.19, 38.64], [-2.07, 6.02, 38.64], [-0.07, 0.36, 38.65], [-3.9, 5.56, 38.3], [-6.24, 6.47, 38.31], [-3.88, 9.79, 38.3], [-2.26, 7.89, 38.31], [-1.04, 3.12, 36.75], [1.05, 5.98, 36.91], [-5.14, 6.06, 36.82], [-3.12, 8.86, 36.82], [1.0, 3.83, 36.76], [-3.15, 2.49, 36.76], [-5.47, 4.17, 36.82], [-4.74, 7.9, 36.8], [-0.68, 0.79, 36.84], [-1.31, 5.6, 36.73], [-6.21, 6.38, 35.26], [-3.76, 5.6, 35.58], [-2.23, 7.89, 35.3], [-3.89, 9.79, 35.31], [-4.2, 3.42, 35.05], [1.93, 3.11, 34.83], [0.01, 0.3, 34.72], [-2.1, 6.02, 35.02], [2.02, 5.54, 34.61], [-0.34, 6.65, 34.14], [-1.95, 4.05, 34.66], [-0.24, 2.2, 34.65], [-3.01, 8.79, 33.2], [-5.26, 6.11, 32.48], [0.92, 5.9, 33.13], [-1.11, 3.25, 33.2], [-4.8, 3.99, 33.02], [-5.06, 8.16, 33.02], [0.55, 4.06, 32.99], [-2.13, 1.76, 32.53], [-2.94, 6.37, 33.21], [-7.41, 5.48, 33.04], [-0.13, 6.19, 31.17], [-2.02, 4.25, 32.01], [-3.8, 2.9, 31.25], [-2.17, 6.15, 31.53], [-3.85, 6.02, 30.73], [-1.99, 7.94, 31.4]], "largest_force_eV_per_A": 0.017}, "notes_on_the_results": {"warnings": ["In the slab of Gd₂Ti₂O₇, the elements' potentials have shifted from the bulk's by amounts that differ by 0.38 eV, and their mean places its edges.", "Gd₂Ti₂O₇'s bare levels, and so the dipole, are those of its partly filled plane, and may be far from a real surface's. So may the line-up, where the crystals hardly bond."]}, "run_times": ["structure search with the learned potential PET-MAD and D3 (204 atoms): 780 s on 16 vCPUs (AMD EPYC).", "r²SCAN+rVV10 potentials and edges of a bulk crystal in our DFT code (2 atoms): 9 s on 16 vCPUs (Intel Xeon).", "HSE06 band edges of a bulk crystal in our DFT code (2 atoms): 11 s on 16 vCPUs (Intel Xeon).", "r²SCAN+rVV10 potentials and edges of a bulk crystal in our DFT code (22 atoms): 9 s on 16 vCPUs (AMD EPYC).", "HSE06 band edges of a bulk crystal in our DFT code (22 atoms): 91 s on 60 vCPUs (AMD EPYC).", "r²SCAN+rVV10 relaxation of a slab in our DFT code, 3 runs (132 to 204 atoms): 693 to 4,519 s each on 16 vCPUs (AMD EPYC, Intel Xeon).", "r²SCAN+rVV10 single point of a slab in our DFT code, 2 runs (132 to 204 atoms): 147 to 5,094 s each on 16 vCPUs (AMD EPYC).", "r²SCAN+rVV10 relaxation of a slab in our DFT code (72 atoms): 45 s on 16 vCPUs (AMD EPYC).", "r²SCAN+rVV10 single point of a slab in our DFT code (72 atoms): 53 s on 16 vCPUs (AMD EPYC)."]}